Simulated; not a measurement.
{"material": "I-4 ZnAl₂Te₄(100) on P4/nmm CaHBr(001)", "family": "junctions of semiconductors and insulators", "design": {"substrate": "CaHBr", "film": "ZnAl2Te4", "fit": 1}, "method": "One abrupt interface between two stoichiometric slabs in vacuum, at 0 K, with the film strained to the substrate. Indices are on the axes of each space group's standard setting. Each crystal was relaxed beforehand in r²SCAN+rVV10 in VASP. The learned potential PET-MAD ranked its faces and endings, and with D3 chose the arrangement, and but for magnetic metals and some other magnets set the film's thinning and inner displacements and each slab's far face, which DFT holds as they are. r²SCAN+rVV10 in our DFT code (PAW, 480 eV, dipole correction) relaxed up to 6 Å on each side of the interface, and the same atoms of each slab alone, for up to three pairs of endings. The values are those of the pair with the highest work of separation less the cost of its two cuts, which is the potential's less what the bare slabs gain in DFT. Band edges are those of the unstrained bulk crystals in HSE06, plus any spin–orbit shift from r²SCAN in VASP, lined up by the atoms' potentials in each slab's middle, and followed to the interface along any field there.", "check_against_measurements": {"summary": "The valence offsets were compared with published measurements on 103 pairs, whatever face was measured, and the conduction offsets on 40, many of them derived from measured gaps. They were 0.91 and 0.93 eV off (root mean square). Half of the valence offsets were within 0.38 eV, but 19 missed by over 1 eV, and the worst by 3.9 eV. Sorted afterwards, those with a face that is said to be made neutral by a partly filled plane, or with a warning of a field, did no better than predicting no change, and those with a gap of over 6 eV were about 1.2 eV off. The work and the dipole are unchecked. About a fifth of the library was added after this comparison: most of its magnets, ordered alloys and semimetals, every crystal of over 24 atoms, and those with Pr, Nd or a noble gas.", "properties": {"valence offset": {"bar": "missed, with a mean error in a change of 0.92 eV, against a bar of 0.35 and 1.76 for predicting no change", "least_change_taken_as_resolved": "0.95 eV"}, "conduction offset": {"bar": "missed, with a mean error in a change of 0.70 eV, against a bar of 0.35 and 1.42 for predicting no change", "least_change_taken_as_resolved": "0.95 eV"}}}, "known_limit": "Our DFT code often warns that a k-mesh, which is shifted off Γ, lacks the crystal's symmetry. For 107 bulk crystals with that warning, the HSE06 gaps were within 0.1 eV of VASP's. Its effect on the slabs is untested.", "warnings": ["Nothing tests how far the two crystals would react in time, or whether this interface could be grown. Other faces, endings or oxygen contents can give very different values."], "caution": "Some of these results are doubtful; see the notes after them.", "substrate": {"formula": "CaHBr", "space_group": "P4/nmm", "lattice_lengths_A": [3.84, 3.84, 7.88], "face": "(001)", "cells_in_the_ending": 1, "outer_planes_before_relaxing": "Br, Ca at 1.3 Å, H₂ at 2.6 Å", "on_the_relaxed_bare_face": "each element's outermost atom lies at a depth of 0.0 Å for Br, 1.4 Å for Ca and 2.6 Å for H", "hse06_gap_eV": 5.15, "r2scan_rvv10_gap_without_spin_orbit_coupling_eV": 4.43, "spin_orbit_coupling_included": true, "bare_ionisation_energy_eV": 7.41, "bare_electron_affinity_eV": 2.26}, "film": {"formula": "ZnAl2Te4", "space_group": "I-4", "lattice_lengths_A": [6.006, 6.006, 11.836], "face": "(100)", "cells_in_the_ending": 1, "outer_planes_before_relaxing": "Te₂, ZnAl₂ at 1.6 Å (the cut goes through a plane of Te₄, and leaves it partly filled, with Te₂)", "on_the_relaxed_bare_face": "each element's outermost atom lies at a depth of 0.0 Å for Te, 1.5 Å for Al and 2.0 Å for Zn", "note": "The lattice lengths are the unstrained crystal's, and the bare levels the strained film's.", "hse06_gap_eV": 2.2, "r2scan_rvv10_gap_without_spin_orbit_coupling_eV": 2.06, "spin_orbit_coupling_included": true, "bare_ionisation_energy_eV": 6.12, "bare_electron_affinity_eV": 3.92}, "fit": "2 cells of ZnAl₂Te₄(100) on 10 of CaHBr(001), with [010] along [130], in 147.5 Å² and 264 atoms; the film is strained by +2.6% and +1.1% in the plane and −1.9% along its normal", "values": {"valence_offset_eV": 1.27, "conduction_offset_eV": -1.68, "work_of_separation_J_per_m2": 0.1, "shortest_distance_across_A": 3.71, "interface_dipole_eV": -0.02, "alignment": "straddling (type I), with the lower conduction edge in ZnAl₂Te₄ and the higher valence edge in ZnAl₂Te₄"}, "standard_errors": {}, "definitions": {"valence_offset_eV": "The film's valence edge less the substrate's.", "conduction_offset_eV": "The film's conduction edge less the substrate's.", "work_of_separation_J_per_m2": "The energy to part the interface into two relaxed slabs, with the film still strained.", "shortest_distance_across_A": "The shortest distance between an atom of the substrate and one of the film.", "interface_dipole_eV": "How far joining raises the film's levels against the substrate's, from where a common vacuum level puts them."}, "search": ["the learned potential PET-MAD, with D3's dispersion, relaxed 32 placings, and has a work of separation of 0.11 J/m² for this one", "CaHBr ends, before relaxing and in one cell of its face, in Br, Ca at 1.3 Å, H₂ at 2.6 Å", "ZnAl₂Te₄ ends, before relaxing and in one cell of its face, in Te₂, ZnAl₂ at 1.6 Å (the cut goes through a plane of Te₄, and leaves it partly filled, with Te₂)"], "other_endings": [], "bonding": "shortest distance across 3.71 Å (Te–Br, the film's atom first); contacts within 1.17 times their covalent radii and 0.7 Å of both atoms' shortest: none", "structure": {"cell_A": [[3.84, 11.521, 0.0], [-11.521, 3.84, 0.0], [0.0, 0.0, 56.0]], "symbols": "Br Ca H H Ca Br Br Ca H H Ca Br Br Ca H H Ca Br Br Ca H H Ca Br Br Ca H H Ca Br Br Ca H H Ca Br Br Ca H H Ca Br Br Ca H H Ca Br Br Ca H H Ca Br Br Ca H H Ca Br Br Ca H H Ca Br Br Ca H H Ca Br Br Ca H H Ca Br Br Ca H H Ca Br Br Ca H H Ca Br Br Ca H H Ca Br Br Ca H H Ca Br Br Ca H H Ca Br Br Ca H H Ca Br Br Ca H H Ca Br Br Ca H H Ca Br Br Ca H H Ca Br Br Ca H H Ca Br Br Ca H H Ca Br Br Ca H H Ca Br Br Ca H H Ca Br Br Ca H H Ca Br Br Ca H H Ca Br Br Ca H H Ca Br Br Ca H H Ca Br Te Te Zn Al Al Te Te Te Te Zn Al Al Te Te Te Te Zn Al Al Te Te Te Te Zn Al Al Te Te Te Te Zn Al Al Te Te Te Te Zn Al Al Te Te Te Te Zn Al Al Te Te Te Te Zn Al Al Te Te Te Te Zn Al Al Te Te Te Te Zn Al Al Te Te Te Te Zn Al Al Te Te Te Te Zn Al Al Te Te", "substrate_atoms": 180, "positions_from_the_learned_potential_A": [[-5.76, 3.84, 6.75], [-7.68, 5.76, 8.1], [-7.68, 3.84, 9.39], [-5.77, 5.76, 9.39], [-5.77, 3.84, 10.68], [-7.68, 5.76, 11.98], [-5.76, 3.84, 14.65], [-7.68, 5.76, 15.97], [-7.68, 3.84, 17.26], [-5.76, 5.76, 17.26], [-5.76, 3.84, 18.55], [-7.68, 5.76, 19.86], [-5.76, 3.84, 22.53], [-7.68, 5.76, 23.85], [-7.69, 3.84, 25.13], [-5.78, 5.77, 25.14], [-5.77, 3.84, 26.45], [-7.7, 5.77, 27.77], [-5.76, 7.69, 6.75], [-7.68, 9.6, 8.1], [-7.68, 7.68, 9.39], [-5.77, 9.6, 9.39], [-5.77, 7.68, 10.68], [-7.68, 9.6, 11.98], [-5.76, 7.68, 14.65], [-7.68, 9.6, 15.97], [-7.68, 7.68, 17.26], [-5.76, 9.6, 17.26], [-5.76, 7.68, 18.55], [-7.68, 9.6, 19.86], [-5.76, 7.68, 22.53], [-7.68, 9.6, 23.85], [-7.68, 7.68, 25.14], [-5.77, 9.61, 25.13], [-5.77, 7.69, 26.44], [-7.68, 9.61, 27.77], [-5.76, 11.53, 6.75], [-7.68, 13.44, 8.1], [-7.68, 11.52, 9.39], [-5.77, 13.44, 9.39], [-5.77, 11.52, 10.68], [-7.68, 13.44, 11.98], [-5.76, 11.52, 14.65], [-7.68, 13.44, 15.97], [-7.68, 11.52, 17.26], [-5.76, 13.44, 17.26], [-5.76, 11.52, 18.55], [-7.68, 13.44, 19.86], [-5.76, 11.52, 22.53], [-7.68, 13.45, 23.85], [-7.68, 11.53, 25.14], [-5.77, 13.45, 25.13], [-5.76, 11.52, 26.41], [-7.68, 13.44, 27.77], [-1.92, 3.84, 6.75], [-3.84, 5.76, 8.1], [-3.84, 3.84, 9.39], [-1.93, 5.76, 9.39], [-1.93, 3.84, 10.68], [-3.84, 5.76, 11.98], [-1.92, 3.84, 14.65], [-3.84, 5.76, 15.97], [-3.84, 3.84, 17.26], [-1.92, 5.76, 17.26], [-1.92, 3.84, 18.55], [-3.84, 5.76, 19.86], [-1.92, 3.84, 22.53], [-3.85, 5.76, 23.87], [-3.84, 3.83, 25.15], [-1.91, 5.76, 25.13], [-1.93, 3.84, 26.45], [-3.86, 5.79, 27.69], [-1.92, 7.69, 6.75], [-3.84, 9.6, 8.1], [-3.84, 7.68, 9.39], [-1.93, 9.6, 9.39], [-1.93, 7.68, 10.68], [-3.84, 9.6, 11.98], [-1.92, 7.68, 14.65], [-3.84, 9.6, 15.97], [-3.84, 7.68, 17.26], [-1.92, 9.6, 17.26], [-1.92, 7.68, 18.55], [-3.84, 9.6, 19.86], [-1.92, 7.68, 22.53], [-3.84, 9.6, 23.85], [-3.83, 7.69, 25.13], [-1.91, 9.61, 25.12], [-1.91, 7.69, 26.41], [-3.8, 9.62, 27.69], [-1.92, 11.53, 6.75], [-3.84, 13.44, 8.1], [-3.84, 11.52, 9.39], [-1.93, 13.44, 9.39], [-1.93, 11.52, 10.68], [-3.84, 13.44, 11.98], [-1.92, 11.52, 14.65], [-3.84, 13.44, 15.97], [-3.84, 11.52, 17.26], [-1.92, 13.44, 17.26], [-1.92, 11.52, 18.55], [-3.84, 13.44, 19.86], [-1.92, 11.52, 22.53], [-3.84, 13.44, 23.85], [-3.84, 11.52, 25.12], [-5.76, 1.93, 25.14], [-1.91, 11.53, 26.43], [-3.87, 13.41, 27.73], [-9.6, 3.84, 6.75], [-0.0, 1.92, 8.1], [-0.0, 0.0, 9.39], [-9.61, 5.76, 9.39], [-9.61, 3.84, 10.68], [-0.0, 1.92, 11.98], [-9.6, 3.84, 14.65], [-0.0, 1.92, 15.97], [0.0, 0.0, 17.26], [-9.6, 5.76, 17.26], [-9.6, 3.84, 18.55], [-0.0, 1.92, 19.86], [-9.6, 3.84, 22.53], [-0.0, 1.93, 23.85], [-11.52, 3.85, 25.14], [-9.61, 5.77, 25.13], [-9.6, 3.85, 26.43], [-0.0, 1.92, 27.79], [-9.6, 7.69, 6.75], [-0.0, 5.76, 8.1], [-0.0, 3.84, 9.39], [1.91, 5.76, 9.39], [-9.61, 7.68, 10.68], [0.0, 5.76, 11.98], [-9.6, 7.68, 14.65], [0.0, 5.76, 15.97], [-0.0, 3.84, 17.26], [1.92, 5.76, 17.26], [-9.6, 7.68, 18.55], [0.0, 5.76, 19.86], [-9.6, 7.68, 22.53], [-0.0, 5.76, 23.84], [-0.0, 3.84, 25.15], [1.91, 5.76, 25.14], [-9.6, 7.68, 26.43], [-0.01, 5.76, 27.78], [1.92, 7.69, 6.75], [-0.0, 9.6, 8.1], [-0.0, 7.68, 9.39], [1.91, 9.6, 9.39], [1.91, 7.68, 10.68], [0.0, 9.6, 11.98], [1.92, 7.68, 14.65], [0.0, 9.6, 15.97], [-0.0, 7.68, 17.26], [1.92, 9.6, 17.26], [1.92, 7.68, 18.55], [0.0, 9.6, 19.86], [1.92, 7.68, 22.53], [0.0, 9.61, 23.84], [0.01, 7.67, 25.12], [1.92, 9.6, 25.14], [1.92, 7.68, 26.43], [0.02, 9.59, 27.74], [1.92, 11.53, 6.75], [-3.84, 1.92, 8.1], [-0.0, 11.52, 9.39], [-1.93, 1.92, 9.39], [1.91, 11.52, 10.68], [-3.84, 1.92, 11.98], [1.92, 11.52, 14.65], [-3.84, 1.92, 15.97], [0.0, 11.52, 17.26], [-1.92, 1.92, 17.26], [1.92, 11.52, 18.55], [-3.84, 1.92, 19.86], [1.92, 11.52, 22.53], [-3.84, 1.93, 23.85], [0.0, 11.52, 25.13], [-1.92, 1.93, 25.14], [1.92, 11.52, 26.43], [-3.84, 1.93, 27.79], [0.65, 7.14, 49.25], [-6.97, 12.99, 49.16], [0.1, 8.55, 47.25], [-6.39, 11.57, 47.17], [3.51, 11.08, 47.76], [-4.01, 12.0, 46.23], [-2.28, 8.1, 46.19], [-8.09, 10.09, 45.97], [1.78, 10.05, 45.97], [-5.04, 13.89, 44.6], [0.66, 12.0, 44.61], [-3.15, 10.05, 44.61], [0.78, 7.22, 43.23], [-7.11, 12.89, 43.21], [-1.29, 11.12, 43.07], [-5.03, 9.04, 43.06], [-0.28, 9.1, 41.67], [-6.04, 11.04, 41.66], [3.56, 11.03, 41.67], [-4.02, 12.02, 40.29], [-2.31, 8.09, 40.27], [-8.01, 10.16, 40.12], [1.69, 10.0, 40.11], [-5.08, 13.9, 38.72], [0.68, 12.0, 38.71], [-3.16, 10.07, 38.72], [0.78, 7.22, 37.34], [-7.11, 12.89, 37.32], [-1.29, 11.12, 37.18], [-5.03, 9.04, 37.16], [-0.24, 9.09, 35.78], [-6.07, 11.04, 35.76], [3.57, 11.04, 35.77], [-4.02, 11.9, 34.39], [-2.31, 8.21, 34.41], [-8.02, 10.16, 34.21], [1.71, 9.98, 34.14], [-4.43, 14.12, 33.11], [0.06, 11.76, 33.18], [-3.25, 10.03, 32.61], [-1.29, 11.0, 31.18], [-5.11, 9.07, 31.16], [-1.27, 1.38, 49.25], [-8.89, 7.23, 49.16], [-1.82, 2.79, 47.25], [-8.31, 5.81, 47.17], [1.59, 5.32, 47.76], [-5.93, 6.24, 46.23], [-4.2, 2.34, 46.19], [-10.01, 4.32, 45.97], [-0.14, 4.29, 45.97], [-6.96, 8.13, 44.6], [-1.26, 6.24, 44.61], [-5.07, 4.29, 44.61], [-1.14, 1.46, 43.23], [-9.03, 7.13, 43.21], [-3.21, 5.36, 43.07], [-6.95, 3.28, 43.06], [-2.2, 3.34, 41.67], [-7.96, 5.27, 41.66], [1.64, 5.26, 41.67], [-5.94, 6.26, 40.29], [-4.23, 2.33, 40.27], [-9.93, 4.4, 40.12], [-0.23, 4.24, 40.11], [-7.0, 8.14, 38.72], [-1.24, 6.23, 38.71], [-5.08, 4.3, 38.72], [-1.14, 1.46, 37.34], [-9.03, 7.13, 37.32], [-3.21, 5.36, 37.18], [-6.95, 3.28, 37.16], [-2.15, 3.34, 35.79], [-7.99, 5.27, 35.77], [1.65, 5.27, 35.8], [-5.9, 6.16, 34.47], [-4.24, 2.42, 34.43], [-9.92, 4.38, 34.18], [-0.18, 4.22, 34.17], [-6.4, 8.34, 33.18], [-1.82, 6.0, 33.23], [-5.13, 4.3, 32.67], [-3.11, 5.15, 31.26], [-6.96, 3.44, 31.14]], "relaxed_positions_A": [[-5.76, 3.84, 6.75], [-7.68, 5.76, 8.1], [-7.68, 3.84, 9.39], [-5.77, 5.76, 9.39], [-5.77, 3.84, 10.68], [-7.68, 5.76, 11.98], [-5.76, 3.84, 14.65], [-7.68, 5.76, 15.97], [-7.68, 3.84, 17.26], [-5.76, 5.76, 17.26], [-5.76, 3.84, 18.55], [-7.68, 5.76, 19.86], [-5.76, 3.84, 22.53], [-7.68, 5.76, 23.84], [-7.69, 3.84, 25.13], [-5.77, 5.76, 25.13], [-5.77, 3.84, 26.41], [-7.68, 5.77, 27.76], [-5.76, 7.69, 6.75], [-7.68, 9.6, 8.1], [-7.68, 7.68, 9.39], [-5.77, 9.6, 9.39], [-5.77, 7.68, 10.68], [-7.68, 9.6, 11.98], [-5.76, 7.68, 14.65], [-7.68, 9.6, 15.97], [-7.68, 7.68, 17.26], [-5.76, 9.6, 17.26], [-5.76, 7.68, 18.55], [-7.68, 9.6, 19.86], [-5.76, 7.68, 22.53], [-7.68, 9.6, 23.84], [-7.69, 7.69, 25.13], [-5.77, 9.6, 25.13], [-5.77, 7.69, 26.41], [-7.68, 9.6, 27.77], [-5.76, 11.53, 6.75], [-7.68, 13.44, 8.1], [-7.68, 11.52, 9.39], [-5.77, 13.44, 9.39], [-5.77, 11.52, 10.68], [-7.68, 13.44, 11.98], [-5.76, 11.52, 14.65], [-7.68, 13.44, 15.97], [-7.68, 11.52, 17.26], [-5.76, 13.44, 17.26], [-5.76, 11.52, 18.55], [-7.68, 13.44, 19.86], [-5.76, 11.52, 22.53], [-7.68, 13.44, 23.84], [-7.68, 11.52, 25.13], [-5.77, 13.44, 25.13], [-5.76, 11.52, 26.41], [-7.68, 13.44, 27.78], [-1.92, 3.84, 6.75], [-3.84, 5.76, 8.1], [-3.84, 3.84, 9.39], [-1.93, 5.76, 9.39], [-1.93, 3.84, 10.68], [-3.84, 5.76, 11.98], [-1.92, 3.84, 14.65], [-3.84, 5.76, 15.97], [-3.84, 3.84, 17.26], [-1.92, 5.76, 17.26], [-1.92, 3.84, 18.55], [-3.84, 5.76, 19.86], [-1.92, 3.84, 22.53], [-3.84, 5.76, 23.85], [-3.84, 3.83, 25.13], [-1.91, 5.76, 25.13], [-1.92, 3.84, 26.41], [-3.86, 5.77, 27.7], [-1.92, 7.69, 6.75], [-3.84, 9.6, 8.1], [-3.84, 7.68, 9.39], [-1.93, 9.6, 9.39], [-1.93, 7.68, 10.68], [-3.84, 9.6, 11.98], [-1.92, 7.68, 14.65], [-3.84, 9.6, 15.97], [-3.84, 7.68, 17.26], [-1.92, 9.6, 17.26], [-1.92, 7.68, 18.55], [-3.84, 9.6, 19.86], [-1.92, 7.68, 22.53], [-3.84, 9.6, 23.84], [-3.84, 7.68, 25.12], [-1.91, 9.61, 25.12], [-1.91, 7.68, 26.39], [-3.8, 9.61, 27.71], [-1.92, 11.53, 6.75], [-3.84, 13.44, 8.1], [-3.84, 11.52, 9.39], [-1.93, 13.44, 9.39], [-1.93, 11.52, 10.68], [-3.84, 13.44, 11.98], [-1.92, 11.52, 14.65], [-3.84, 13.44, 15.97], [-3.84, 11.52, 17.26], [-1.92, 13.44, 17.26], [-1.92, 11.52, 18.55], [-3.84, 13.44, 19.86], [-1.92, 11.52, 22.53], [-3.84, 13.44, 23.84], [-3.84, 11.52, 25.12], [-5.76, 1.92, 25.13], [-1.91, 11.53, 26.4], [-3.85, 13.42, 27.72], [-9.6, 3.84, 6.75], [-0.0, 1.92, 8.1], [-0.0, 0.0, 9.39], [-9.61, 5.76, 9.39], [-9.61, 3.84, 10.68], [0.0, 1.92, 11.98], [-9.6, 3.84, 14.65], [0.0, 1.92, 15.97], [0.0, 0.0, 17.26], [-9.6, 5.76, 17.26], [-9.6, 3.84, 18.55], [0.0, 1.92, 19.86], [-9.6, 3.84, 22.53], [0.0, 1.92, 23.84], [-11.52, 3.84, 25.13], [-9.61, 5.76, 25.13], [-9.6, 3.84, 26.42], [-0.0, 1.92, 27.78], [-9.6, 7.69, 6.75], [-0.0, 5.76, 8.1], [-0.0, 3.84, 9.39], [1.91, 5.76, 9.39], [-9.61, 7.68, 10.68], [0.0, 5.76, 11.98], [-9.6, 7.68, 14.65], [0.0, 5.76, 15.97], [0.0, 3.84, 17.26], [1.92, 5.76, 17.26], [-9.6, 7.68, 18.55], [0.0, 5.76, 19.86], [-9.6, 7.68, 22.53], [0.0, 5.76, 23.83], [-0.0, 3.84, 25.14], [1.92, 5.76, 25.14], [-9.6, 7.68, 26.42], [-0.01, 5.76, 27.78], [1.92, 7.69, 6.75], [-0.0, 9.6, 8.1], [-0.0, 7.68, 9.39], [1.91, 9.6, 9.39], [1.91, 7.68, 10.68], [0.0, 9.6, 11.98], [1.92, 7.68, 14.65], [0.0, 9.6, 15.97], [0.0, 7.68, 17.26], [1.92, 9.6, 17.26], [1.92, 7.68, 18.55], [0.0, 9.6, 19.86], [1.92, 7.68, 22.53], [0.0, 9.6, 23.84], [0.01, 7.68, 25.13], [1.93, 9.6, 25.13], [1.92, 7.68, 26.41], [0.01, 9.59, 27.74], [1.92, 11.53, 6.75], [-3.84, 1.92, 8.1], [-0.0, 11.52, 9.39], [-1.93, 1.92, 9.39], [1.91, 11.52, 10.68], [-3.84, 1.92, 11.98], [1.92, 11.52, 14.65], [-3.84, 1.92, 15.97], [0.0, 11.52, 17.26], [-1.92, 1.92, 17.26], [1.92, 11.52, 18.55], [-3.84, 1.92, 19.86], [1.92, 11.52, 22.53], [-3.84, 1.92, 23.84], [0.01, 11.53, 25.13], [-1.92, 1.92, 25.13], [1.92, 11.52, 26.42], [-3.84, 1.93, 27.79], [0.65, 7.13, 49.26], [-6.98, 12.98, 49.17], [0.1, 8.54, 47.26], [-6.39, 11.57, 47.18], [3.51, 11.07, 47.76], [-4.01, 11.99, 46.24], [-2.28, 8.09, 46.2], [-8.09, 10.08, 45.98], [1.78, 10.05, 45.97], [-5.05, 13.88, 44.61], [0.66, 11.99, 44.62], [-3.15, 10.04, 44.62], [0.78, 7.22, 43.24], [-7.11, 12.88, 43.22], [-1.29, 11.11, 43.08], [-5.03, 9.03, 43.06], [-0.28, 9.09, 41.67], [-6.05, 11.03, 41.67], [3.56, 11.02, 41.68], [-4.02, 12.02, 40.3], [-2.31, 8.08, 40.28], [-8.01, 10.15, 40.13], [1.69, 9.99, 40.12], [-5.08, 13.89, 38.73], [0.67, 11.99, 38.72], [-3.16, 10.06, 38.73], [0.78, 7.22, 37.35], [-7.11, 12.88, 37.33], [-1.29, 11.11, 37.19], [-5.03, 9.03, 37.17], [-0.22, 9.09, 35.79], [-6.07, 11.03, 35.77], [3.57, 11.03, 35.78], [-4.02, 11.89, 34.4], [-2.3, 8.22, 34.42], [-8.02, 10.15, 34.2], [1.72, 10.0, 34.15], [-4.43, 14.1, 33.12], [0.04, 11.77, 33.19], [-3.26, 10.02, 32.61], [-1.28, 10.97, 31.21], [-5.13, 9.11, 31.15], [-1.27, 1.37, 49.26], [-8.9, 7.22, 49.17], [-1.82, 2.78, 47.26], [-8.31, 5.81, 47.18], [1.59, 5.31, 47.76], [-5.93, 6.23, 46.24], [-4.21, 2.33, 46.2], [-10.01, 4.32, 45.98], [-0.14, 4.29, 45.97], [-6.97, 8.12, 44.61], [-1.26, 6.23, 44.62], [-5.07, 4.28, 44.62], [-1.14, 1.46, 43.24], [-9.03, 7.12, 43.22], [-3.21, 5.35, 43.08], [-6.95, 3.27, 43.06], [-2.2, 3.33, 41.67], [-7.97, 5.27, 41.67], [1.64, 5.26, 41.68], [-5.94, 6.26, 40.3], [-4.23, 2.32, 40.28], [-9.93, 4.39, 40.13], [-0.23, 4.23, 40.12], [-7.0, 8.13, 38.73], [-1.25, 6.23, 38.72], [-5.08, 4.3, 38.73], [-1.14, 1.46, 37.35], [-9.03, 7.12, 37.33], [-3.21, 5.35, 37.19], [-6.95, 3.27, 37.17], [-2.15, 3.33, 35.79], [-8.0, 5.27, 35.77], [1.66, 5.27, 35.8], [-5.92, 6.15, 34.47], [-4.22, 2.44, 34.42], [-9.93, 4.37, 34.19], [-0.17, 4.22, 34.18], [-6.39, 8.33, 33.17], [-1.83, 6.0, 33.25], [-5.14, 4.3, 32.66], [-3.11, 5.16, 31.28], [-6.99, 3.46, 31.16]], "largest_force_eV_per_A": 0.036}, "notes_on_the_results": {"warnings": ["ZnAl₂Te₄'s bare levels, and so the dipole, are those of its partly filled plane, and may be far from a real surface's. So may the line-up, where the crystals hardly bond."]}, "run_times": ["structure search with the learned potential PET-MAD and D3 (264 atoms): 536 s on 16 vCPUs (AMD EPYC).", "r²SCAN+rVV10 potentials and edges of a bulk crystal in our DFT code, 2 runs (6 to 7 atoms): 5 to 11 s each on 16 vCPUs (AMD EPYC, Intel Xeon).", "HSE06 band edges of a bulk crystal in our DFT code, 2 runs (6 to 7 atoms): 5 to 9 s each on 16 vCPUs (AMD EPYC).", "r²SCAN+rVV10 relaxation of a slab in our DFT code, 3 runs (84 to 264 atoms): 82 to 960 s each on 16 vCPUs (Intel Xeon).", "r²SCAN+rVV10 single point of a slab in our DFT code, 3 runs (84 to 264 atoms): 71 to 416 s each on 16 vCPUs (Intel Xeon)."]}